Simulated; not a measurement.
{"material": "P6₃/mmc InSe(0001) on Cmcm Al₂TiO₅(010)", "family": "junctions of semiconductors and insulators", "design": {"substrate": "Al2TiO5", "film": "InSe", "fit": 1}, "method": "One abrupt interface between two stoichiometric slabs in vacuum, at 0 K, with the film strained to the substrate. Indices are on the axes of each space group's standard setting. Each crystal was relaxed beforehand in r²SCAN+rVV10 in VASP. The learned potential PET-MAD ranked its faces and endings, and with D3 chose the arrangement, and but for magnetic metals and some other magnets set the film's thinning and inner displacements and each slab's far face, which DFT holds as they are. r²SCAN+rVV10 in our DFT code (PAW, 480 eV, dipole correction) relaxed up to 6 Å on each side of the interface, and the same atoms of each slab alone, for up to three pairs of endings. The values are those of the pair with the highest work of separation less the cost of its two cuts, which is the potential's less what the bare slabs gain in DFT. Band edges are those of the unstrained bulk crystals in HSE06, plus any spin–orbit shift from r²SCAN in VASP, lined up by the atoms' potentials in each slab's middle, and followed to the interface along any field there.", "check_against_measurements": {"summary": "The valence offsets were compared with published measurements on 103 pairs, whatever face was measured, and the conduction offsets on 40, many of them derived from measured gaps. They were 0.91 and 0.93 eV off (root mean square). Half of the valence offsets were within 0.38 eV, but 19 missed by over 1 eV, and the worst by 3.9 eV. Sorted afterwards, those with a face that is said to be made neutral by a partly filled plane, or with a warning of a field, did no better than predicting no change, and those with a gap of over 6 eV were about 1.2 eV off. The work and the dipole are unchecked. About a fifth of the library was added after this comparison: most of its magnets, ordered alloys and semimetals, every crystal of over 24 atoms, and those with Pr, Nd or a noble gas.", "properties": {"valence offset": {"bar": "missed, with a mean error in a change of 0.92 eV, against a bar of 0.35 and 1.76 for predicting no change", "least_change_taken_as_resolved": "0.95 eV"}, "conduction offset": {"bar": "missed, with a mean error in a change of 0.70 eV, against a bar of 0.35 and 1.42 for predicting no change", "least_change_taken_as_resolved": "0.95 eV"}}}, "known_limit": "Our DFT code often warns that a k-mesh, which is shifted off Γ, lacks the crystal's symmetry. For 107 bulk crystals with that warning, the HSE06 gaps were within 0.1 eV of VASP's. Its effect on the slabs is untested.", "warnings": ["Nothing tests how far the two crystals would react in time, or whether this interface could be grown. Other faces, endings or oxygen contents can give very different values."], "substrate": {"formula": "Al2TiO5", "space_group": "Cmcm", "lattice_lengths_A": [3.59, 9.327, 9.641], "face": "(010)", "cells_in_the_ending": 1, "outer_planes_before_relaxing": "O₂, Al₂ at 0.9 Å, TiO₂ at 1.3 Å, O₂ at 1.9 Å", "on_the_relaxed_bare_face": "each element's outermost atom lies at a depth of 0.0 Å for O, 1.0 Å for Ti and 1.1 Å for Al", "hse06_gap_eV": 4.72, "r2scan_rvv10_gap_without_spin_orbit_coupling_eV": 3.43, "spin_orbit_coupling_included": false, "bare_ionisation_energy_eV": 9.01, "bare_electron_affinity_eV": 4.29}, "film": {"formula": "InSe", "space_group": "P6_3/mmc", "lattice_lengths_A": [4.026, 4.026, 16.911], "face": "(0001)", "cells_in_the_ending": 1, "outer_planes_before_relaxing": "Se, In at 1.3 Å", "on_the_relaxed_bare_face": "each element's outermost atom lies at a depth of 0.0 Å for Se and 1.3 Å for In", "note": "The lattice lengths are the unstrained crystal's, and the bare levels the strained film's.", "hse06_gap_eV": 1.12, "r2scan_rvv10_gap_without_spin_orbit_coupling_eV": 0.81, "spin_orbit_coupling_included": true, "bare_ionisation_energy_eV": 5.68, "bare_electron_affinity_eV": 4.56}, "fit": "5 cells of InSe(0001) on 2 of Al₂TiO₅(010), with [1-100] along [100], in 69.2 Å² and 188 atoms; the film is strained by +3.0% and −4.2% in the plane and +0.4% along its normal", "values": {"valence_offset_eV": 3.37, "conduction_offset_eV": -0.23, "work_of_separation_J_per_m2": 0.3, "shortest_distance_across_A": 3.11, "interface_dipole_eV": 0.04, "alignment": "straddling (type I), with the lower conduction edge in InSe and the higher valence edge in InSe"}, "standard_errors": {}, "definitions": {"valence_offset_eV": "The film's valence edge less the substrate's.", "conduction_offset_eV": "The film's conduction edge less the substrate's.", "work_of_separation_J_per_m2": "The energy to part the interface into two relaxed slabs, with the film still strained.", "shortest_distance_across_A": "The shortest distance between an atom of the substrate and one of the film.", "interface_dipole_eV": "How far joining raises the film's levels against the substrate's, from where a common vacuum level puts them."}, "search": ["the learned potential PET-MAD, with D3's dispersion, relaxed 32 placings, and has a work of separation of 0.37 J/m² for this one", "Al₂TiO₅ ends, before relaxing and in one cell of its face, in O₂, Al₂ at 0.9 Å, TiO₂ at 1.3 Å, O₂ at 1.9 Å", "InSe ends, before relaxing and in one cell of its face, in Se, In at 1.3 Å"], "other_endings": [], "bonding": "shortest distance across 3.11 Å (Se–O, the film's atom first); contacts within 1.17 times their covalent radii and 0.7 Å of both atoms' shortest: none", "structure": {"cell_A": [[-7.18, 0.0, 0.0], [-3.59, -9.641, 0.0], [0.0, 0.0, 56.0]], "symbols": "O O Al Al Ti O O O O O O Ti Al Al O O O O Al Al Ti O O O O O O Ti Al Al O O O O Al Al Ti O O O O O O Ti Al Al O O O O Al Al Ti O O O O O O Ti Al Al O O O O Al Al Ti O O O O O O Ti Al Al O O O O Al Al Ti O O O O O O Ti Al Al O O O O Al Al Ti O O O O O O Ti Al Al O O O O Al Al Ti O O O O O O Ti Al Al O O Se In In Se Se In In Se Se In In Se Se In In Se Se In In Se Se In In Se Se In In Se Se In In Se Se In In Se Se In In Se Se In In Se Se In In Se Se In In Se Se In In Se Se In In Se", "substrate_atoms": 128, "positions_from_the_learned_potential_A": [[-3.59, -5.79, 6.73], [-3.59, -8.67, 6.74], [-3.59, -0.43, 7.81], [-3.59, -4.38, 7.81], [-7.18, -7.23, 7.76], [-5.39, -4.12, 8.0], [-5.39, -0.69, 8.01], [-7.18, -2.41, 8.46], [-5.39, -7.23, 8.69], [-3.59, -5.44, 9.32], [-3.59, -9.02, 9.32], [-5.39, -2.41, 9.28], [-5.39, -8.99, 9.69], [-5.39, -5.47, 9.69], [-5.39, -3.71, 10.55], [-5.39, -1.11, 10.55], [-5.39, -5.96, 11.42], [-5.39, -8.5, 11.42], [-5.39, -0.54, 12.3], [-5.39, -4.28, 12.3], [-5.39, -7.23, 12.71], [-7.18, -4.18, 12.73], [-7.18, -0.64, 12.73], [-5.39, -2.41, 13.18], [-7.18, -7.23, 13.46], [-5.39, -5.46, 13.9], [-5.39, -9.0, 13.9], [-7.18, -2.41, 13.93], [-7.18, -9.1, 14.34], [-7.18, -5.36, 14.34], [-7.18, -3.69, 15.24], [-7.18, -1.13, 15.24], [-3.59, -5.95, 16.07], [-3.59, -8.51, 16.07], [-3.59, -0.54, 16.96], [-3.59, -4.28, 16.96], [-7.18, -7.23, 17.38], [-5.39, -4.18, 17.4], [-5.39, -0.64, 17.4], [-7.18, -2.41, 17.84], [-5.39, -7.23, 18.13], [-3.59, -5.46, 18.57], [-3.59, -9.0, 18.57], [-5.39, -2.41, 18.59], [-5.39, -9.1, 19.01], [-5.39, -5.36, 19.01], [-5.38, -3.68, 19.89], [-5.39, -1.14, 19.89], [-5.38, -5.93, 20.77], [-5.38, -8.53, 20.77], [-5.38, -0.65, 21.61], [-5.38, -4.17, 21.61], [-5.38, -7.23, 22.03], [-7.18, -4.2, 22.0], [-7.18, -0.62, 22.0], [-5.38, -2.41, 22.61], [-3.59, -7.23, 22.85], [-5.38, -5.51, 23.34], [-5.38, -8.95, 23.31], [-7.19, -2.41, 23.5], [-7.18, -9.19, 23.51], [-7.18, -5.27, 23.5], [-7.21, -3.83, 24.57], [-7.21, -0.99, 24.57], [-7.18, -5.79, 6.73], [-7.18, -8.67, 6.74], [-7.18, -0.43, 7.81], [-7.18, -4.38, 7.81], [-3.59, -7.23, 7.76], [-1.8, -4.12, 8.0], [-1.8, -0.69, 8.01], [-3.59, -2.41, 8.46], [-8.98, -7.23, 8.69], [-7.18, -5.44, 9.32], [-7.18, -9.02, 9.32], [-1.8, -2.41, 9.28], [-8.98, -8.99, 9.69], [-8.98, -5.47, 9.69], [-1.8, -3.71, 10.55], [-1.8, -1.11, 10.55], [-8.98, -5.96, 11.42], [-8.98, -8.5, 11.42], [-1.8, -0.54, 12.3], [-1.8, -4.28, 12.3], [-8.98, -7.23, 12.71], [-3.59, -4.18, 12.73], [-3.59, -0.64, 12.73], [-1.8, -2.41, 13.18], [-3.59, -7.23, 13.46], [-8.98, -5.46, 13.9], [-8.98, -9.0, 13.9], [-3.59, -2.41, 13.93], [-3.59, -9.1, 14.34], [-3.59, -5.36, 14.34], [-3.59, -3.69, 15.24], [-3.59, -1.13, 15.24], [-7.18, -5.95, 16.07], [-7.18, -8.51, 16.07], [-7.18, -0.54, 16.96], [-7.18, -4.28, 16.96], [-3.59, -7.23, 17.38], [-1.8, -4.18, 17.4], [-1.8, -0.64, 17.4], [-3.59, -2.41, 17.84], [-8.98, -7.23, 18.13], [-7.18, -5.46, 18.57], [-7.18, -9.0, 18.57], [-1.8, -2.41, 18.59], [-8.98, -9.1, 19.01], [-8.98, -5.36, 19.01], [-1.8, -3.69, 19.89], [-1.8, -1.14, 19.89], [-8.98, -5.93, 20.77], [-8.97, -8.54, 20.77], [-1.79, -0.64, 21.61], [-1.79, -4.18, 21.61], [-8.97, -7.23, 22.03], [-3.59, -4.2, 22.0], [-3.59, -0.62, 22.0], [-1.79, -2.41, 22.59], [-7.18, -7.23, 22.85], [-8.97, -5.51, 23.31], [-8.97, -8.95, 23.34], [-3.58, -2.41, 23.5], [-3.59, -9.19, 23.5], [-3.59, -5.27, 23.5], [-3.56, -3.83, 24.57], [-3.56, -0.99, 24.57], [-5.38, -0.46, 49.27], [-4.12, -2.39, 47.99], [-4.12, -2.39, 45.2], [-5.37, -0.46, 43.92], [-4.1, -2.39, 40.78], [-5.35, -0.46, 39.5], [-5.35, -0.46, 36.71], [-4.09, -2.39, 35.43], [-5.37, -0.46, 32.29], [-4.11, -2.39, 31.01], [-4.1, -2.4, 28.22], [-5.37, -0.45, 27.0], [-1.79, -2.39, 49.27], [-7.71, -4.32, 47.99], [-7.71, -4.32, 45.2], [-1.78, -2.39, 43.92], [-7.69, -4.31, 40.78], [-1.76, -2.38, 39.5], [-1.76, -2.39, 36.71], [-7.68, -4.32, 35.43], [-1.78, -2.39, 32.29], [-7.71, -4.32, 31.0], [-7.7, -4.32, 28.22], [-1.78, -2.39, 27.0], [-8.97, -6.25, 49.27], [-7.71, -8.18, 47.99], [-7.71, -8.17, 45.2], [-8.96, -6.24, 43.92], [-7.69, -8.17, 40.78], [-8.94, -6.24, 39.5], [-8.94, -6.25, 36.71], [-7.68, -8.17, 35.43], [-8.96, -6.25, 32.29], [-7.7, -8.17, 31.01], [-7.69, -8.18, 28.22], [-8.95, -6.25, 26.93], [-5.38, -4.32, 49.27], [-4.12, -6.25, 47.99], [-4.12, -6.24, 45.2], [-5.37, -4.32, 43.92], [-4.1, -6.24, 40.78], [-5.35, -4.31, 39.5], [-5.35, -4.32, 36.71], [-4.09, -6.24, 35.43], [-5.37, -4.32, 32.29], [-4.11, -6.25, 31.01], [-4.1, -6.25, 28.21], [-5.37, -4.33, 27.0], [-5.38, -8.18, 49.27], [-0.53, -0.46, 47.99], [-0.53, -0.46, 45.2], [-5.37, -8.17, 43.92], [-0.51, -0.46, 40.78], [-5.35, -8.17, 39.5], [-5.35, -8.17, 36.71], [-0.5, -0.46, 35.43], [-5.37, -8.18, 32.29], [-0.53, -0.46, 31.01], [-0.52, -0.47, 28.21], [-5.36, -8.18, 26.93]], "relaxed_positions_A": [[-3.59, -5.79, 6.73], [-3.59, -8.67, 6.74], [-3.59, -0.43, 7.81], [-3.59, -4.38, 7.81], [-7.18, -7.23, 7.76], [-5.39, -4.12, 8.0], [-5.39, -0.69, 8.01], [-7.18, -2.41, 8.46], [-5.39, -7.23, 8.69], [-3.59, -5.44, 9.32], [-3.59, -9.02, 9.32], [-5.39, -2.41, 9.28], [-5.39, -8.99, 9.69], [-5.39, -5.47, 9.69], [-5.39, -3.71, 10.55], [-5.39, -1.11, 10.55], [-5.39, -5.96, 11.42], [-5.39, -8.5, 11.42], [-5.39, -0.54, 12.3], [-5.39, -4.28, 12.3], [-5.39, -7.23, 12.71], [-7.18, -4.18, 12.73], [-7.18, -0.64, 12.73], [-5.39, -2.41, 13.18], [-7.18, -7.23, 13.46], [-5.39, -5.46, 13.9], [-5.39, -9.0, 13.9], [-7.18, -2.41, 13.93], [-7.18, -9.1, 14.34], [-7.18, -5.36, 14.34], [-7.18, -3.69, 15.24], [-7.18, -1.13, 15.24], [-3.59, -5.95, 16.07], [-3.59, -8.51, 16.07], [-3.59, -0.54, 16.96], [-3.59, -4.28, 16.96], [-7.18, -7.23, 17.38], [-5.39, -4.18, 17.4], [-5.39, -0.64, 17.4], [-7.18, -2.41, 17.84], [-5.39, -7.23, 18.13], [-3.59, -5.46, 18.57], [-3.59, -9.0, 18.57], [-5.39, -2.41, 18.59], [-5.39, -9.1, 19.01], [-5.39, -5.36, 19.01], [-5.38, -3.68, 19.89], [-5.38, -1.14, 19.89], [-5.38, -5.93, 20.76], [-5.38, -8.52, 20.75], [-5.38, -0.64, 21.62], [-5.38, -4.18, 21.62], [-5.38, -7.23, 22.04], [-7.17, -4.21, 22.0], [-7.17, -0.61, 22.0], [-5.38, -2.41, 22.6], [-3.59, -7.23, 22.85], [-5.38, -5.51, 23.31], [-5.38, -8.96, 23.28], [-7.19, -2.41, 23.52], [-7.18, -9.2, 23.51], [-7.18, -5.26, 23.51], [-7.21, -3.83, 24.57], [-7.2, -0.99, 24.57], [-7.18, -5.79, 6.73], [-7.18, -8.67, 6.74], [-7.18, -0.43, 7.81], [-7.18, -4.38, 7.81], [-3.59, -7.23, 7.76], [-1.8, -4.12, 8.0], [-1.8, -0.69, 8.01], [-3.59, -2.41, 8.46], [-8.98, -7.23, 8.69], [-7.18, -5.44, 9.32], [-7.18, -9.02, 9.32], [-1.8, -2.41, 9.28], [-8.98, -8.99, 9.69], [-8.98, -5.47, 9.69], [-1.8, -3.71, 10.55], [-1.8, -1.11, 10.55], [-8.98, -5.96, 11.42], [-8.98, -8.5, 11.42], [-1.8, -0.54, 12.3], [-1.8, -4.28, 12.3], [-8.98, -7.23, 12.71], [-3.59, -4.18, 12.73], [-3.59, -0.64, 12.73], [-1.8, -2.41, 13.18], [-3.59, -7.23, 13.46], [-8.98, -5.46, 13.9], [-8.98, -9.0, 13.9], [-3.59, -2.41, 13.93], [-3.59, -9.1, 14.34], [-3.59, -5.36, 14.34], [-3.59, -3.69, 15.24], [-3.59, -1.13, 15.24], [-7.18, -5.95, 16.07], [-7.18, -8.51, 16.07], [-7.18, -0.54, 16.96], [-7.18, -4.28, 16.96], [-3.59, -7.23, 17.38], [-1.8, -4.18, 17.4], [-1.8, -0.64, 17.4], [-3.59, -2.41, 17.84], [-8.98, -7.23, 18.13], [-7.18, -5.46, 18.57], [-7.18, -9.0, 18.57], [-1.8, -2.41, 18.59], [-8.98, -9.1, 19.01], [-8.98, -5.36, 19.01], [-1.79, -3.69, 19.89], [-1.79, -1.14, 19.89], [-8.97, -5.94, 20.75], [-8.97, -8.53, 20.76], [-1.79, -0.63, 21.62], [-1.79, -4.19, 21.62], [-8.97, -7.23, 22.04], [-3.59, -4.21, 22.0], [-3.59, -0.61, 22.0], [-1.79, -2.41, 22.58], [-7.18, -7.23, 22.85], [-8.97, -5.51, 23.28], [-8.97, -8.95, 23.31], [-3.58, -2.41, 23.51], [-3.59, -9.2, 23.51], [-3.59, -5.26, 23.51], [-3.56, -3.83, 24.57], [-3.56, -0.99, 24.57], [-5.38, -0.47, 49.3], [-4.13, -2.39, 48.02], [-4.12, -2.39, 45.23], [-5.38, -0.46, 43.95], [-4.1, -2.39, 40.81], [-5.36, -0.46, 39.53], [-5.35, -0.46, 36.74], [-4.1, -2.39, 35.46], [-5.38, -0.47, 32.32], [-4.12, -2.39, 31.05], [-4.1, -2.39, 28.27], [-5.38, -0.45, 27.03], [-1.79, -2.39, 49.3], [-7.72, -4.32, 48.02], [-7.71, -4.32, 45.23], [-1.79, -2.39, 43.95], [-7.69, -4.32, 40.81], [-1.77, -2.39, 39.53], [-1.76, -2.39, 36.74], [-7.69, -4.32, 35.46], [-1.79, -2.39, 32.32], [-7.71, -4.32, 31.04], [-7.72, -4.32, 28.25], [-1.79, -2.39, 27.0], [-8.97, -6.25, 49.3], [-7.72, -8.18, 48.02], [-7.71, -8.17, 45.23], [-8.97, -6.25, 43.95], [-7.69, -8.17, 40.81], [-8.95, -6.24, 39.53], [-8.94, -6.25, 36.74], [-7.69, -8.18, 35.46], [-8.97, -6.25, 32.32], [-7.7, -8.17, 31.06], [-7.71, -8.17, 28.27], [-8.97, -6.26, 26.94], [-5.38, -4.32, 49.3], [-4.13, -6.25, 48.02], [-4.12, -6.25, 45.23], [-5.38, -4.32, 43.95], [-4.1, -6.24, 40.81], [-5.36, -4.32, 39.53], [-5.35, -4.32, 36.74], [-4.1, -6.25, 35.46], [-5.38, -4.32, 32.32], [-4.11, -6.25, 31.06], [-4.12, -6.26, 28.27], [-5.38, -4.33, 27.03], [-5.38, -8.18, 49.3], [-0.54, -0.46, 48.02], [-0.53, -0.46, 45.23], [-5.38, -8.17, 43.95], [-0.51, -0.46, 40.81], [-5.36, -8.17, 39.53], [-5.35, -8.18, 36.74], [-0.51, -0.46, 35.46], [-5.38, -8.18, 32.32], [-0.53, -0.46, 31.04], [-0.54, -0.47, 28.25], [-5.38, -8.17, 26.94]], "largest_force_eV_per_A": 0.072}, "run_times": ["structure search with the learned potential PET-MAD and D3 (188 atoms): 491 s on 16 vCPUs (AMD EPYC).", "r²SCAN+rVV10 potentials and edges of a bulk crystal in our DFT code, 2 runs (8 to 16 atoms): 7 to 8 s each on 16 vCPUs (AMD EPYC, Intel Xeon).", "HSE06 band edges of a bulk crystal in our DFT code, 2 runs (8 to 16 atoms): 11 to 14 s each on 16 vCPUs (AMD EPYC, Intel Xeon).", "r²SCAN+rVV10 relaxation of a slab in our DFT code, 3 runs (60 to 188 atoms): 63 to 750 s each on 16 vCPUs (Intel Xeon).", "r²SCAN+rVV10 single point of a slab in our DFT code, 3 runs (60 to 188 atoms): 41 to 194 s each on 16 vCPUs (AMD EPYC)."]}